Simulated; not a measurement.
{"material": "P6₃mc GaN(11-20) on Pnma CaMnO₃(010)", "family": "junctions of semiconductors and insulators", "design": {"substrate": "CaMnO3", "film": "GaN", "fit": 1}, "method": "One abrupt interface between two stoichiometric slabs in vacuum, at 0 K, with the film strained to the substrate. Indices are on the axes of each space group's standard setting. Each crystal was relaxed beforehand in r²SCAN+rVV10 in VASP. The learned potential PET-MAD ranked its faces and endings, and with D3 chose the arrangement, and but for magnetic metals and some other magnets set the film's thinning and inner displacements and each slab's far face, which DFT holds as they are. r²SCAN+rVV10 in our DFT code (PAW, 480 eV, dipole correction) relaxed up to 6 Å on each side of the interface, and the same atoms of each slab alone, for up to three pairs of endings. The values are those of the pair with the highest work of separation less the cost of its two cuts, which is the potential's less what the bare slabs gain in DFT. Band edges are those of the unstrained bulk crystals in HSE06, plus any spin–orbit shift from r²SCAN in VASP, lined up by the atoms' potentials in each slab's middle, and followed to the interface along any field there.", "check_against_measurements": {"summary": "The valence offsets were compared with published measurements on 103 pairs, whatever face was measured, and the conduction offsets on 40, many of them derived from measured gaps. They were 0.91 and 0.93 eV off (root mean square). Half of the valence offsets were within 0.38 eV, but 19 missed by over 1 eV, and the worst by 3.9 eV. Sorted afterwards, those with a face that is said to be made neutral by a partly filled plane, or with a warning of a field, did no better than predicting no change, and those with a gap of over 6 eV were about 1.2 eV off. The work and the dipole are unchecked. About a fifth of the library was added after this comparison: most of its magnets, ordered alloys and semimetals, every crystal of over 24 atoms, and those with Pr, Nd or a noble gas.", "properties": {"valence offset": {"bar": "missed, with a mean error in a change of 0.92 eV, against a bar of 0.35 and 1.76 for predicting no change", "least_change_taken_as_resolved": "0.95 eV"}, "conduction offset": {"bar": "missed, with a mean error in a change of 0.70 eV, against a bar of 0.35 and 1.42 for predicting no change", "least_change_taken_as_resolved": "0.95 eV"}}}, "warnings": ["Real CaMnO₃ has another antiferromagnetic order than this one.", "HSE06 can miss a magnet's gap by over 1 eV. It makes those of iron(III)'s and chromium(III)'s oxides too wide, and those of manganese(II)'s compounds too narrow.", "Nothing tests how far the two crystals would react in time, or whether this interface could be grown. Other faces, endings or oxygen contents can give very different values."], "caution": "Some of these results are doubtful; see the notes after them.", "substrate": {"formula": "CaMnO3", "space_group": "Pnma", "lattice_lengths_A": [5.281, 7.41, 5.243], "face": "(010)", "cells_in_the_ending": 1, "outer_planes_before_relaxing": "Mn₂O₂, O₂ at 0.5 Å, Ca₂O₂ at 2.1 Å", "on_the_relaxed_bare_face": "each element's outermost atom lies at a depth of 0.0 Å for O, 0.3 Å for Mn and 2.0 Å for Ca", "space_group_note": "The group is that without the spins. The cell was relaxed in a magnetic order of lower symmetry.", "hse06_gap_eV": 1.91, "r2scan_rvv10_gap_without_spin_orbit_coupling_eV": 1.12, "spin_orbit_coupling_included": false, "bare_ionisation_energy_eV": 8.33, "bare_electron_affinity_eV": 6.42}, "film": {"formula": "GaN", "space_group": "P6_3mc", "lattice_lengths_A": [3.182, 3.182, 5.183], "face": "(11-20)", "cells_in_the_ending": 1, "outer_planes_before_relaxing": "Ga₂N₂, Ga₂N₂ at 1.6 Å", "on_the_relaxed_bare_face": "each element's outermost atom lies at a depth of 0.0 Å for N and 0.2 Å for Ga", "note": "The lattice lengths are the unstrained crystal's, and the bare levels the strained film's.", "hse06_gap_eV": 3.2, "r2scan_rvv10_gap_without_spin_orbit_coupling_eV": 2.32, "spin_orbit_coupling_included": true, "bare_ionisation_energy_eV": 6.59, "bare_electron_affinity_eV": 3.39}, "fit": "1 cell of GaN(11-20) on 1 of CaMnO₃(010), with [0001] along [001], in 27.7 Å² and 108 atoms; the film is strained by +1.2% and −4.2% in the plane and +1.4% along its normal", "values": {"valence_offset_eV": 0.59, "conduction_offset_eV": 1.87, "work_of_separation_J_per_m2": 3.31, "shortest_distance_across_A": 1.92, "interface_dipole_eV": -1.15, "alignment": "staggered (type II), with the lower conduction edge in CaMnO₃ and the higher valence edge in GaN"}, "standard_errors": {}, "definitions": {"valence_offset_eV": "The film's valence edge less the substrate's.", "conduction_offset_eV": "The film's conduction edge less the substrate's.", "work_of_separation_J_per_m2": "The energy to part the interface into two relaxed slabs, with the film still strained.", "shortest_distance_across_A": "The shortest distance between an atom of the substrate and one of the film.", "interface_dipole_eV": "How far joining raises the film's levels against the substrate's, from where a common vacuum level puts them."}, "search": ["the learned potential PET-MAD, with D3's dispersion, relaxed 32 placings of 2 pairs of endings, and has a work of separation of 2.95 J/m² for this one", "CaMnO₃ ends, before relaxing and in one cell of its face, in Mn₂O₂, O₂ at 0.5 Å, Ca₂O₂ at 2.1 Å", "GaN ends, before relaxing and in one cell of its face, in Ga₂N₂, Ga₂N₂ at 1.6 Å", "the potential has no spin, and was given Ge in place of Mn"], "other_endings": ["in the same DFT with CaMnO₃ ending in Ca₂O₂, Mn₂O₂ at 1.7 Å, O₂ at 2.1 Å, which ranks 1.61 J/m² behind: valence offset +1.46 eV, conduction offset +2.75 eV, dipole +3.11 eV and work of separation 2.26 J/m², with a bare ionisation energy of 4.95 eV for CaMnO₃ and Ga–O nearest across (its joined cell's furthest atom, of Ca, moved 0.37 Å; less sure, for charge in r²SCAN's own bands and states deep in a bare slab's gap)"], "bonding": "shortest distance across 1.92 Å (N–Mn, the film's atom first); contacts within 1.17 times their covalent radii and 0.7 Å of both atoms' shortest: N–Mn 7.2 per nm² at 1.92 Å, Ga–O 7.2 per nm² at 1.95–1.96 Å", "magnetism": ["bulk CaMnO₃ is antiferromagnetic, with 2.7 µB on Mn, which came lowest from 4 collinear starts in VASP's r²SCAN before it was relaxed, by 2 meV for each magnetic atom; longer and non-collinear orders weren't tried, and the real crystal's may differ", "in our DFT code's spheres, which differ from VASP's, its magnetic atoms nearest the interface have 2.5 µB on Mn, against 2.4 µB on Mn at the bare face; inside the slab they have 2.4 µB on Mn", "CaMnO₃'s cells are counted as magnetic ones, and its slab's moments needn't cancel", "with spins started as in the bulk, the joined cell has 0.0 µB, and its parts 0.0"], "moments_of_the_structures_atoms_bohr_magnetons": [-0.0, -0.0, -0.04, -0.04, -0.05, -0.05, -2.43, -2.43, -0.03, -0.03, 0.0, 0.0, -0.0, -0.0, 0.04, 0.04, 2.44, 2.44, 0.04, 0.04, -0.0, -0.0, 0.0, 0.0, -0.05, -0.05, -2.44, -2.44, -0.05, -0.05, -0.0, 0.0, 0.0, 0.0, 0.05, 0.05, 2.44, 2.44, 0.05, 0.04, -0.0, 0.0, 0.0, 0.0, -0.07, -0.04, -2.4, -2.41, -0.04, -0.05, -0.0, 0.0, 0.02, 0.02, 0.05, -0.01, 2.47, 2.48, -0.01, 0.05, 0.0, 0.0, -0.0, -0.0, 0.0, 0.0, -0.0, -0.0, -0.0, -0.0, -0.0, -0.0, 0.0, 0.0, -0.0, -0.0, -0.0, -0.0, -0.0, -0.0, 0.0, 0.0, -0.0, -0.0, -0.0, -0.0, 0.0, -0.0, 0.0, 0.0, -0.0, -0.0, -0.0, -0.0, 0.0, 0.0, 0.0, 0.0, -0.0, -0.0, 0.0, 0.0, 0.01, 0.01, 0.01, 0.01, -0.02, -0.02], "structure": {"cell_A": [[5.243, 0.0, 0.0], [0.0, 5.281, 0.0], [0.0, 0.0, 53.76]], "symbols": "Ca Ca O O O O Mn Mn O O Ca Ca O O O O Mn Mn O O Ca Ca O O O O Mn Mn O O Ca Ca O O O O Mn Mn O O Ca Ca O O O O Mn Mn O O Ca Ca O O O O Mn Mn O O Ga Ga N N Ga Ga N N Ga Ga N N Ga Ga N N Ga Ga N N Ga Ga N N Ga Ga N N Ga Ga N N Ga Ga N N Ga Ga N N Ga Ga N N Ga Ga N N", "substrate_atoms": 60, "positions_from_the_learned_potential_A": [[2.57, 5.1, 7.06], [0.06, 2.46, 7.06], [2.39, 2.7, 6.9], [0.23, 0.06, 6.9], [3.72, 1.11, 8.56], [4.14, 3.76, 8.56], [2.63, 2.64, 8.75], [5.24, 5.28, 8.75], [1.52, 4.17, 9.01], [1.1, 1.53, 9.01], [2.59, 0.19, 10.64], [0.03, 2.83, 10.64], [2.96, 2.58, 10.64], [4.91, 5.22, 10.64], [1.1, 1.53, 12.24], [1.52, 4.17, 12.24], [0.0, 0.0, 12.5], [2.62, 2.64, 12.5], [4.14, 3.75, 12.76], [3.72, 1.11, 12.76], [2.66, 5.07, 14.35], [5.2, 2.43, 14.35], [2.27, 2.69, 14.35], [0.35, 0.05, 14.35], [3.72, 1.11, 15.94], [4.14, 3.75, 15.94], [2.62, 2.64, 16.2], [0.0, 0.0, 16.2], [1.52, 4.17, 16.46], [1.1, 1.53, 16.46], [2.58, 0.21, 18.05], [0.04, 2.85, 18.05], [2.97, 2.59, 18.05], [4.89, 5.23, 18.05], [1.1, 1.53, 19.65], [1.52, 4.17, 19.65], [0.0, 0.0, 19.91], [2.62, 2.64, 19.91], [4.14, 3.75, 20.17], [3.72, 1.11, 20.17], [2.66, 5.07, 21.76], [5.2, 2.43, 21.76], [2.27, 2.69, 21.76], [0.35, 0.05, 21.76], [3.75, 1.12, 23.61], [4.13, 3.74, 23.36], [2.57, 2.65, 23.64], [0.02, 5.2, 23.63], [1.54, 4.18, 23.66], [1.12, 1.49, 23.89], [2.46, 0.06, 25.48], [5.07, 2.58, 25.48], [2.78, 2.99, 25.54], [5.23, 4.9, 25.54], [1.17, 1.53, 26.97], [1.75, 4.34, 27.67], [5.19, 5.27, 27.37], [2.58, 2.63, 27.37], [4.37, 3.57, 27.71], [3.78, 1.1, 27.01], [1.94, 3.24, 46.64], [4.56, 4.67, 46.63], [0.13, 3.02, 46.86], [2.75, 4.89, 46.86], [2.08, 0.44, 45.26], [4.7, 2.19, 45.26], [0.13, 0.4, 45.23], [2.75, 2.23, 45.23], [2.07, 3.07, 43.6], [4.69, 4.84, 43.6], [0.12, 3.04, 43.62], [2.74, 4.87, 43.62], [2.08, 0.42, 42.01], [4.7, 2.21, 42.0], [0.13, 0.41, 42.0], [2.75, 2.22, 42.01], [2.08, 3.06, 40.39], [4.7, 4.85, 40.39], [0.13, 3.05, 40.39], [2.75, 4.86, 40.39], [2.08, 0.42, 38.78], [4.7, 2.21, 38.78], [0.13, 0.41, 38.78], [2.75, 2.22, 38.78], [2.08, 3.06, 37.16], [4.7, 4.85, 37.16], [0.13, 3.05, 37.16], [2.75, 4.86, 37.16], [2.08, 0.42, 35.55], [4.7, 2.21, 35.55], [0.13, 0.41, 35.55], [2.75, 2.22, 35.55], [2.07, 3.06, 33.95], [4.7, 4.85, 33.94], [0.12, 3.05, 33.94], [2.75, 4.86, 33.94], [2.07, 0.41, 32.34], [4.69, 2.22, 32.34], [0.12, 0.42, 32.34], [2.74, 2.21, 32.34], [2.06, 3.03, 30.74], [4.68, 4.88, 30.73], [0.13, 3.1, 30.75], [2.75, 4.81, 30.74], [2.06, 0.33, 29.15], [4.68, 2.3, 29.16], [0.13, 0.52, 29.2], [2.74, 2.11, 29.2]], "relaxed_positions_A": [[2.57, 5.1, 7.06], [0.06, 2.46, 7.06], [2.39, 2.7, 6.9], [0.23, 0.06, 6.9], [3.72, 1.11, 8.56], [4.14, 3.76, 8.56], [2.63, 2.64, 8.75], [5.24, 5.28, 8.75], [1.52, 4.17, 9.01], [1.1, 1.53, 9.01], [2.59, 0.19, 10.64], [0.03, 2.83, 10.64], [2.96, 2.58, 10.64], [4.91, 5.22, 10.64], [1.1, 1.53, 12.24], [1.52, 4.17, 12.24], [0.0, 0.0, 12.5], [2.62, 2.64, 12.5], [4.14, 3.75, 12.76], [3.72, 1.11, 12.76], [2.66, 5.07, 14.35], [5.2, 2.43, 14.35], [2.27, 2.69, 14.35], [0.35, 0.05, 14.35], [3.72, 1.11, 15.94], [4.14, 3.75, 15.94], [2.62, 2.64, 16.2], [0.0, 0.0, 16.2], [1.52, 4.17, 16.46], [1.1, 1.53, 16.46], [2.58, 0.21, 18.05], [0.04, 2.85, 18.05], [2.97, 2.59, 18.05], [4.89, 5.23, 18.05], [1.1, 1.53, 19.65], [1.52, 4.17, 19.65], [0.0, 0.0, 19.91], [2.62, 2.64, 19.91], [4.14, 3.75, 20.17], [3.72, 1.11, 20.17], [2.66, 5.07, 21.76], [5.2, 2.43, 21.76], [2.27, 2.69, 21.76], [0.35, 0.05, 21.76], [3.74, 1.1, 23.59], [4.16, 3.73, 23.34], [2.57, 2.65, 23.63], [0.02, 5.2, 23.62], [1.57, 4.21, 23.66], [1.11, 1.52, 23.89], [2.49, 0.07, 25.45], [5.07, 2.6, 25.44], [2.77, 2.96, 25.49], [5.19, 4.93, 25.49], [1.17, 1.53, 26.99], [1.74, 4.33, 27.68], [5.24, 5.28, 27.36], [2.62, 2.64, 27.36], [4.36, 3.59, 27.72], [3.78, 1.11, 27.04], [1.93, 3.24, 46.64], [4.55, 4.67, 46.64], [0.12, 3.02, 46.87], [2.74, 4.89, 46.87], [2.07, 0.44, 45.27], [4.69, 2.19, 45.27], [0.12, 0.4, 45.23], [2.74, 2.23, 45.23], [2.06, 3.07, 43.6], [4.68, 4.84, 43.6], [0.11, 3.04, 43.63], [2.73, 4.87, 43.63], [2.07, 0.42, 42.01], [4.69, 2.21, 42.01], [0.11, 0.4, 42.01], [2.74, 2.22, 42.01], [2.07, 3.06, 40.4], [4.69, 4.85, 40.4], [0.11, 3.04, 40.4], [2.74, 4.86, 40.4], [2.07, 0.42, 38.78], [4.69, 2.21, 38.78], [0.11, 0.4, 38.78], [2.74, 2.22, 38.78], [2.07, 3.06, 37.17], [4.69, 4.85, 37.17], [0.11, 3.04, 37.17], [2.74, 4.86, 37.17], [2.07, 0.42, 35.56], [4.69, 2.21, 35.56], [0.11, 0.4, 35.56], [2.74, 2.22, 35.56], [2.06, 3.06, 33.95], [4.69, 4.85, 33.95], [0.11, 3.05, 33.95], [2.74, 4.86, 33.95], [2.06, 0.41, 32.34], [4.68, 2.22, 32.34], [0.11, 0.42, 32.34], [2.73, 2.21, 32.35], [2.05, 3.03, 30.73], [4.67, 4.88, 30.73], [0.11, 3.09, 30.74], [2.74, 4.82, 30.74], [2.05, 0.33, 29.13], [4.67, 2.3, 29.14], [0.12, 0.52, 29.2], [2.73, 2.11, 29.21]], "largest_force_eV_per_A": 0.051}, "notes_on_the_results": {"warnings": ["Alone, the slab of CaMnO₃ has states deep in its gap, as a face that isn't fully reconstructed does. Its bare levels, the dipole and the work may therefore be far from a real surface's, and so may the line-up where the crystals hardly bond."]}, "run_times": ["structure search with the learned potential PET-MAD and D3 (108 atoms): 265 s on 16 vCPUs (AMD EPYC).", "r²SCAN+rVV10 potentials and edges of a bulk crystal in our DFT code, 2 runs (4 to 20 atoms): 6 to 11 s each on 16 vCPUs (AMD EPYC, Intel Xeon).", "HSE06 band edges of a bulk crystal in our DFT code, 2 runs (4 to 20 atoms): 9 to 27 s each on 16 vCPUs (AMD EPYC, Intel Xeon).", "r²SCAN+rVV10 relaxation of a slab in our DFT code, 5 runs (48 to 108 atoms): 48 to 681 s each on 16 vCPUs (AMD EPYC).", "r²SCAN+rVV10 single point of a slab in our DFT code, 5 runs (48 to 108 atoms): 23 to 272 s each on 16 vCPUs (AMD EPYC, Intel Xeon)."]}